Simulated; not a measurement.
{"formula": "Na2CuH3", "space_group": "Cmce", "property": "effective masses", "method": {"name": "r²SCAN without spin–orbit coupling or phonons, as the bare bands' conductivity masses, averaged over each edge's carriers at 300 K", "program": "The DFT code and BoltzTraP2 26.3.1", "known_error": "In our tests against HSE06 with spin–orbit coupling, r²SCAN's mean masses were 8% off for the electrons of 12 semiconductors and 13% off for the holes of nine, which were mostly too light."}, "notes": ["A carrier's mass is the harmonic mean over directions.", "The distance to the next band is the least at one k-point, among the states within 0.1 eV of the edge.", "Coordinates of k are in the reciprocal axes of the conventional cell.", "The remaining notes are on the crystal's structure and ground state.", "The gap in r²SCAN is typically 20 to 30% too narrow, by our tests."], "caution": "The crystal's structure or ground state is in some doubt; see the notes after the results.", "values": {"electron_mass_mₑ": 0.77, "electron_masses_by_direction_mₑ": {"along c": 0.54, "along a": 0.63, "along b": 2.2}, "electron_density_of_states_mass_mₑ": 2.9, "effective_density_of_conduction_states_at_300_K_per_cm3": 1.2e+20, "conduction_bottom_at": "near k = (0.45, 0.18, 0)", "distance_to_the_next_conduction_band_eV": 0.0, "hole_mass_mₑ": 1.1, "hole_masses_by_direction_mₑ": {"along a": 0.46, "along c": 2.6, "along b": 5.2}, "hole_density_of_states_mass_mₑ": 1.7, "effective_density_of_valence_states_at_300_K_per_cm3": 5.5e+19, "valence_top_at": "Γ", "distance_to_the_next_valence_band_eV": 0.03}, "structure": {"cell": {"a": 5.058, "b": 9.865, "c": 11.423}, "sites": [["Na", "8f", 0, 0.0472, 0.1527], ["Na", "8f", 0, 0.1508, 0.5708], ["Cu", "8f", 0, 0.2462, 0.3298], ["H", "8e", 0.25, 0.303, 0.25], ["H", "8f", 0, 0.0868, 0.366], ["H", "8f", 0, 0.1553, 0.9456]], "relaxed_in": "r²SCAN", "starting_structure": "a guess, made by putting other elements into another crystal's structure, and relaxing or resizing it with learned potentials"}, "ground_state": {"method": "r²SCAN", "program": "dft", "energy_above_hull_meV_per_atom": 0, "magnetic_order": "none"}, "notes_on_the_results": {"notes": ["The remaining notes are on the crystal's structure and ground state.", "Learned potentials relaxed some other structures of this formula and put them higher, and DFT didn't calculate them, so one may still be lower."]}, "run_times": {"this_property": ["r²SCAN single point with band energies, 6 runs (24 atoms, 30 k-points): from 4 s (bands at 50 k-points) to 34 s (bands at 320 k-points) on 16 vCPUs, summing to 1.9 min.", "r²SCAN single point with band energies (24 atoms, 30 k-points, bands at 1 k-point): 11 s on 4 vCPUs (Intel Xeon).", "BoltzTraP2, band interpolation and Boltzmann transport (24 atoms, 6 bands, 792 irreducible k-points): 25 s on 4 vCPUs (Intel Xeon).", "Together these used 33 vCPU-minutes."]}}